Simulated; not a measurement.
{"property": "structure and energy of a dislocation's core", "host": "InAs", "host_structure": "zinc-blende", "dislocation": "90° Shockley partial", "burgers_vector": "1/6⟨112⟩, 2.49 Å long", "line": "⟨110⟩", "glide_plane": "{111}", "form": "glide set, with the single-period reconstruction", "series": "The 90° Shockley partial by host and by form, and the dislocations of InAs.", "cell": "A periodic cell of 288 atoms, 8.6 Å long along the line, has two straight dislocations of opposite sign, joined by a ribbon of intrinsic stacking fault. Each lies 21 Å from the nearest other, and the cell was strained to cancel its mean stress, except along the line. The two cores are chemically unlike, and can carry opposite charges, which shifts each one's electrostatic potential.", "method": "Plane-wave PAW DFT, at 0 K, with no vibrations or spin–orbit coupling. Every run has a cutoff of 330 eV (the middle of its fade, and below the program's default for many elements), with the DFT code's larger frozen core for As, and Gaussian smearing of 0.01 eV. r²SCAN relaxed the structures, at its own lattice. The values in HSE06 and LAK are single points on those, scaled for LAK to its own volume. Each supercell's energy follows the DFT code's search for lower electronic states, magnetic ones included. Forces are under 0.005 eV/Å on a 1×1×2 k-mesh that is shifted by a quarter step. The final energies and bands are on Γ-centred meshes, of 1×1×6 in r²SCAN and LAK, and 1×1×4 in HSE06.", "search": "Classical potentials, fitted to other crystals of this sort or to this one, relaxed 708 starts from elasticity, some after heating. DFT relaxed 3 of their low or well-known forms. The learned potential PET-MAD then relaxed 320 random leaps from the lowest, and DFT relaxed 2 of its other forms. Only neutral, stoichiometric cells of this period were tried.", "definition": "Energies are for each Å of one dislocation, as the mean of the two. The excess is over the same atoms in the perfect crystal, and depends on this cell. The core's energy is that less the array's anisotropic elastic energy and the fault's, such that a lone dipole of width d along x has 2 E_core + 2 K ln(d/b) + γd. So it depends on the choice of b as the core's radius. The excess volume is the cell's over the crystal's for the same atoms, at the crystal's length along the line. Forms are compared by the core's energy, with r²SCAN's elastic and fault energies in every method.", "known_errors": "This kind of calculation missed its check against measurements. Only 4 of 11 HSE06 level depths were within a factor of 1.5 (median error 61%), and those of partials in CdTe, ZnSe and GaN, which charge each other in these cells, were 680–850% too deep. r²SCAN matched 9 of 11 imaged forms, no better than guessing, missing AlN's edge and GaN's mixed core. Two spacings in CdTe were 1% and 11% too wide. Energies and bond lengths are unchecked. For the lowest forms of 12 partials and Lomer dislocations, a cell with 1.8 times the atoms changed the core's energy by 0.005 eV/Å (2%) on average, and the array's HSE06 gap by 0.05 eV (5%). Split and metallic cores can change several times as much. In 19 random cases, twice as many leaps from another seed found a lower form twice, by up to 0.015 eV/Å (4%), and once missed the first search's, by 0.07 eV/Å (12%). In 58 tests of r²SCAN, PBEsol and RPBE on small cells, these settings gave forces within 0.5% of those at 600 eV with the default cores.", "doubts": ["Some of these results are doubtful; see the notes after them."], "excess_energy_eV_per_ang": {"r²SCAN": 0.462, "HSE06": 0.475, "LAK": 0.492}, "in_r²SCAN": {"core_energy_eV_per_ang": 0.189, "elastic_energy_eV_per_ang": 0.255, "prefactor_K_eV_per_ang": 0.126, "fault_energy_mJ_per_m2": 26, "excess_volume_ang3_per_ang": -0.5, "crystal": {"lattice_ang": {"a": 6.11}, "stiffness_GPa": {"C11": 83, "C12": 45, "C44": 38}}}, "forms": {"energy_over_r²SCAN's_lowest_form_eV_per_ang": {"glide set, with the double-period reconstruction": {"r²SCAN": 0.0, "HSE06": 0.0, "LAK": 0.0}, "glide set, with the single-period reconstruction": {"r²SCAN": 0.025, "HSE06": 0.029, "LAK": 0.024}, "another bonding, which relaxed from the start 'glide set, unreconstructed'": {"r²SCAN": 0.041, "HSE06": 0.047, "LAK": 0.041}}, "agreement": "No method puts another form more than 0.005 eV/Å below r²SCAN's lowest."}, "Kohn_Sham_levels": {"about": "In eV above the perfect crystal's valence edge, as the potential at the atoms farthest from the cores places it, and at the mesh's k-points. They include the shifts from the array's strain and its fault. Where has_gap is false, bands overlap or are partly filled. bands has up to four filled and four empty ones that reach into the gap (in a magnetic cell each is one spin's), each as its lowest and highest level, its filling, and at its end nearest mid-gap its shares within 2.3 bonds of the As core and the In core (where an even spread gives 0.12).", "r²SCAN": {"crystal's_gap": 0.08, "highest_filled_level": 0.32, "lowest_empty_level": 0.43, "has_gap": true}, "HSE06": {"crystal's_gap": 0.36, "highest_filled_level": 0.38, "lowest_empty_level": 0.58, "has_gap": true, "bands": [[0.01, 0.21, 1.0, 0.0, 0.83], [0.18, 0.38, 1.0, 0.01, 0.75]]}, "LAK": {"crystal's_gap": 0.26, "highest_filled_level": 0.4, "lowest_empty_level": 0.55, "has_gap": true}}, "structure_in_r²SCAN": {"about": "z is along the line, and y normal to {111}. The atoms nearest to a core are given as element, x, y and z in Å from its middle, and Löwdin charge in e (less the cell's mean). Atoms count as bonded within 1.2 times the crystal's bond, and like ones that share no unlike neighbour within 1.22 times their covalent radii's sum and 1.4 bonds (1.5 if both lack a neighbour). A core is named after the element of most of its oddly bonded atoms.", "cell_ang": [[21.1, -21.22, 0.02], [23.63, 21.22, 0.13], [0.0, 0.0, 8.64]], "As core": {"period_ang": 4.32, "in_8.64_ang_of_line": {"rings_of_3_4_5_or_7_atoms": {"5": 2, "7": 6}, "atoms_without_their_four_usual_neighbours": {"As bonded to 1 As and 3 In": 4}}, "shortest_and_longest_bonds_ang": {"In–As": [2.59, 2.78], "As–As": [2.5, 2.5]}, "least_and_greatest_bond_angle_deg": [97, 132], "least_and_greatest_Voronoi_volume_percent_over_the_crystal's": [-5.7, 4.8], "atoms": ["As -0.92 -0.29 5.83 -0.14", "As -0.92 -0.29 1.51 -0.14", "As 1.42 -0.29 4.93 -0.14", "As 1.42 -0.29 0.61 -0.14", "In -2.05 0.86 3.78 0.27", "In -2.05 0.86 8.10 0.27", "In 2.56 0.84 6.99 0.27", "In 2.56 0.84 2.67 0.27", "In -1.53 -2.87 6.17 0.26", "In -1.53 -2.88 1.85 0.26", "In 1.94 -2.88 4.42 0.26", "In 1.94 -2.88 0.10 0.26", "As -1.69 3.47 4.13 -0.27", "As -1.69 3.47 8.45 -0.27", "As -0.43 -3.84 8.35 -0.28", "As -0.43 -3.84 4.03 -0.28", "As 2.23 3.45 2.27 -0.27", "As 2.23 3.45 6.59 -0.27", "In 0.88 4.30 0.07 0.28", "In 0.88 4.30 4.39 0.28", "As -4.60 -0.01 3.95 -0.27", "As -4.60 -0.01 8.27 -0.27", "As 3.19 -3.69 2.25 -0.26", "As 3.19 -3.69 6.57 -0.26"]}, "In core": {"period_ang": 4.32, "in_8.64_ang_of_line": {"rings_of_3_4_5_or_7_atoms": {"5": 2, "7": 6}, "atoms_without_their_four_usual_neighbours": {"In bonded to 3 As and 1 In": 4}}, "shortest_and_longest_bonds_ang": {"In–As": [2.6, 2.75], "In–In": [2.84, 2.84]}, "least_and_greatest_bond_angle_deg": [95, 137], "least_and_greatest_Voronoi_volume_percent_over_the_crystal's": [-4.6, 6.7], "atoms": ["In 1.07 1.21 1.69 0.14", "In 1.07 1.21 6.01 0.14", "In -1.57 1.20 0.65 0.15", "In -1.57 1.20 4.97 0.15", "As 2.31 0.24 3.89 -0.26", "As 2.31 0.24 8.21 -0.26", "As -2.81 0.24 2.77 -0.27", "As -2.81 0.24 7.09 -0.27", "In 1.82 -2.34 8.58 0.28", "In 1.82 -2.34 4.26 0.28", "As -0.81 -3.11 4.47 -0.27", "As -0.81 -3.11 0.15 -0.27", "In -2.25 -2.33 6.67 0.28", "In -2.25 -2.33 2.35 0.28", "As 1.53 3.80 6.47 -0.27", "As 1.53 3.80 2.15 -0.27", "As -2.08 3.78 4.44 -0.28", "As -2.08 3.78 0.12 -0.28", "As 3.06 -3.30 6.42 -0.26", "As 3.06 -3.30 2.10 -0.26", "In 0.35 4.72 0.00 0.27", "In 0.35 4.72 4.32 0.27", "In 4.83 1.04 4.11 0.27", "In 4.83 1.04 8.43 0.27"]}}, "notes_on_the_results": {"doubts": ["In r²SCAN, HSE06 and LAK a filled level lies above the crystal's conduction edge. Only the small cell keeps those electrons there, and a lone core would probably give them up.", "The DFT code warned of gap_may_close in HSE06."]}, "run_times": ["r²SCAN relaxations of a clean dipole's atoms and cell, in the DFT code, 2 runs (288 atoms): 50 to 62 s each on one H200.", "r²SCAN single point of a clean dipole, with a search for lower electronic states, in the DFT code (288 atoms): 32 s on one H200.", "HSE06 single point of a clean dipole, with a search for lower electronic states, in the DFT code (288 atoms): 51 s on one H200.", "LAK single point of a clean dipole, with a search for lower electronic states, in the DFT code (288 atoms): 37 s on one H100.", "r²SCAN relaxations of the stacking fault alone, in the DFT code (12 atoms): 108 s on 8 vCPUs (AMD EPYC).", "a search for other forms of the cores, with the learned potential PET-MAD, 2 runs (288 atoms): 327 to 406 s each on 16 vCPUs (Intel Xeon).", "r²SCAN single point of the perfect supercell, with a search for lower electronic states, in the DFT code (288 atoms): 27 s on one H200.", "HSE06 single point of the perfect supercell, with a search for lower electronic states, in the DFT code (288 atoms): 36 s on one H200.", "LAK single point of the perfect supercell, with a search for lower electronic states, in the DFT code (288 atoms): 32 s on one H100.", "r²SCAN relaxations of a clean dipole's atoms and cell, in the DFT code (288 atoms): 68 s on one H100."]}